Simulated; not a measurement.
{"material": "R3m InSe(0001) on Fm-3m Li₂S(111)", "family": "junctions of semiconductors and insulators", "design": {"substrate": "Li2S", "film": "InSe R3m", "fit": 1}, "method": "One abrupt interface between two stoichiometric slabs in vacuum, at 0 K, with the film strained to the substrate. Indices are on the axes of each space group's standard setting. Each crystal was relaxed beforehand in r²SCAN+rVV10 in VASP. The learned potential PET-MAD ranked its faces and endings, and with D3 chose the arrangement, and but for magnetic metals and some other magnets set the film's thinning and inner displacements and each slab's far face, which DFT holds as they are. r²SCAN+rVV10 in our DFT code (PAW, 480 eV, dipole correction) relaxed up to 6 Å on each side of the interface, and the same atoms of each slab alone, for up to three pairs of endings. The values are those of the pair with the highest work of separation less the cost of its two cuts, which is the potential's less what the bare slabs gain in DFT. Band edges are those of the unstrained bulk crystals in HSE06, plus any spin–orbit shift from r²SCAN in VASP, lined up by the atoms' potentials in each slab's middle, and followed to the interface along any field there.", "check_against_measurements": {"summary": "The valence offsets were compared with published measurements on 103 pairs, whatever face was measured, and the conduction offsets on 40, many of them derived from measured gaps. They were 0.91 and 0.93 eV off (root mean square). Half of the valence offsets were within 0.38 eV, but 19 missed by over 1 eV, and the worst by 3.9 eV. Sorted afterwards, those with a face that is said to be made neutral by a partly filled plane, or with a warning of a field, did no better than predicting no change, and those with a gap of over 6 eV were about 1.2 eV off. The work and the dipole are unchecked. About a fifth of the library was added after this comparison: most of its magnets, ordered alloys and semimetals, every crystal of over 24 atoms, and those with Pr, Nd or a noble gas.", "properties": {"valence offset": {"bar": "missed, with a mean error in a change of 0.92 eV, against a bar of 0.35 and 1.76 for predicting no change", "least_change_taken_as_resolved": "0.95 eV"}, "conduction offset": {"bar": "missed, with a mean error in a change of 0.70 eV, against a bar of 0.35 and 1.42 for predicting no change", "least_change_taken_as_resolved": "0.95 eV"}}}, "known_limit": "Our DFT code often warns that a k-mesh, which is shifted off Γ, lacks the crystal's symmetry. For 107 bulk crystals with that warning, the HSE06 gaps were within 0.1 eV of VASP's. Its effect on the slabs is untested.", "warnings": ["Nothing tests how far the two crystals would react in time, or whether this interface could be grown. Other faces, endings or oxygen contents can give very different values."], "substrate": {"formula": "Li2S", "space_group": "Fm-3m", "lattice_lengths_A": [5.66, 5.66, 5.66], "face": "(111)", "cells_in_the_ending": 1, "outer_planes_before_relaxing": "Li, S at 0.8 Å, Li at 1.6 Å", "on_the_relaxed_bare_face": "each element's outermost atom lies at a depth of 0.0 Å for Li and 0.7 Å for S", "hse06_gap_eV": 4.32, "r2scan_rvv10_gap_without_spin_orbit_coupling_eV": 3.8, "spin_orbit_coupling_included": false, "bare_ionisation_energy_eV": 5.18, "bare_electron_affinity_eV": 0.86}, "film": {"formula": "InSe", "space_group": "R3m", "lattice_lengths_A": [4.022, 4.022, 25.297], "face": "(0001)", "cells_in_the_ending": 1, "outer_planes_before_relaxing": "Se, In at 1.3 Å", "on_the_relaxed_bare_face": "each element's outermost atom lies at a depth of 0.0 Å for Se and 1.3 Å for In", "note": "The lattice lengths are the unstrained crystal's, and the bare levels the strained film's.", "hse06_gap_eV": 1.12, "r2scan_rvv10_gap_without_spin_orbit_coupling_eV": 0.8, "spin_orbit_coupling_included": true, "bare_ionisation_energy_eV": 5.67, "bare_electron_affinity_eV": 4.54}, "fit": "1 cell of InSe(0001) on 1 of Li₂S(111), with [11-20] along [10-1], in 13.9 Å² and 30 atoms; the film is strained by −0.5% and −0.5% in the plane and +0.5% along its normal", "values": {"valence_offset_eV": -0.45, "conduction_offset_eV": -3.65, "work_of_separation_J_per_m2": 0.31, "shortest_distance_across_A": 2.73, "interface_dipole_eV": 0.04, "alignment": "staggered (type II), with the lower conduction edge in InSe and the higher valence edge in Li₂S"}, "standard_errors": {}, "definitions": {"valence_offset_eV": "The film's valence edge less the substrate's.", "conduction_offset_eV": "The film's conduction edge less the substrate's.", "work_of_separation_J_per_m2": "The energy to part the interface into two relaxed slabs, with the film still strained.", "shortest_distance_across_A": "The shortest distance between an atom of the substrate and one of the film.", "interface_dipole_eV": "How far joining raises the film's levels against the substrate's, from where a common vacuum level puts them."}, "search": ["the learned potential PET-MAD, with D3's dispersion, relaxed 32 placings, and has a work of separation of 0.49 J/m² for this one", "Li₂S ends, before relaxing and in one cell of its face, in Li, S at 0.8 Å, Li at 1.6 Å", "InSe ends, before relaxing and in one cell of its face, in Se, In at 1.3 Å"], "other_endings": [], "bonding": "shortest distance across 2.73 Å (Se–Li, the film's atom first); contacts within 1.17 times their covalent radii and 0.7 Å of both atoms' shortest: Se–Li 7.2 per nm² at 2.73 Å", "structure": {"cell_A": [[4.002, 0.0, 0.0], [-2.001, 3.466, 0.0], [0.0, 0.0, 56.0]], "symbols": "Li S Li Li S Li Li S Li Li S Li Li S Li Li S Li Se In In Se Se In In Se Se In In Se", "substrate_atoms": 18, "positions_from_the_learned_potential_A": [[0.0, 0.0, 6.66], [2.0, 1.16, 7.32], [0.0, 2.31, 8.17], [2.0, 1.15, 9.78], [0.0, 2.31, 10.61], [4.0, -0.0, 11.41], [0.0, 2.31, 13.04], [4.0, -0.0, 13.86], [2.0, 1.16, 14.67], [4.0, -0.0, 16.31], [2.0, 1.16, 17.13], [0.0, 2.31, 17.94], [2.0, 1.16, 19.58], [-0.0, 2.31, 20.36], [-0.0, 0.0, 21.21], [-0.0, 2.31, 22.84], [-0.0, 0.0, 23.62], [2.0, 1.16, 24.38], [0.01, 0.05, 49.34], [0.01, 2.36, 48.05], [0.0, 2.35, 45.26], [0.0, 0.04, 43.98], [0.0, 2.35, 40.86], [2.01, 1.19, 39.58], [2.01, 1.19, 36.79], [0.0, 2.35, 35.51], [2.01, 1.19, 32.39], [0.0, 0.04, 31.11], [0.0, 0.04, 28.32], [2.0, 1.2, 27.04]], "relaxed_positions_A": [[0.0, 0.0, 6.66], [2.0, 1.16, 7.32], [0.0, 2.31, 8.17], [2.0, 1.15, 9.78], [0.0, 2.31, 10.61], [4.0, 0.0, 11.41], [0.0, 2.31, 13.04], [4.0, 0.0, 13.86], [2.0, 1.16, 14.67], [4.0, 0.0, 16.31], [2.0, 1.16, 17.13], [0.0, 2.31, 17.94], [2.0, 1.16, 19.58], [-0.0, 2.31, 20.39], [-0.0, 0.0, 21.22], [-0.0, 2.31, 22.84], [-0.0, 0.0, 23.68], [2.0, 1.16, 24.35], [0.01, 0.04, 49.36], [0.01, 2.35, 48.07], [0.0, 2.35, 45.28], [0.0, 0.04, 44.0], [0.0, 2.35, 40.88], [2.0, 1.19, 39.6], [2.0, 1.19, 36.81], [0.0, 2.35, 35.53], [2.0, 1.19, 32.41], [0.0, 0.04, 31.13], [0.0, 0.04, 28.35], [2.0, 1.19, 27.08]], "largest_force_eV_per_A": 0.028}, "run_times": ["structure search with the learned potential PET-MAD and D3 (30 atoms): 87 s on 16 vCPUs (AMD EPYC).", "r²SCAN+rVV10 potentials and edges of a bulk crystal in our DFT code, 2 runs (3 to 4 atoms): 6 to 8 s each on 16 vCPUs (AMD EPYC, Intel Xeon).", "HSE06 band edges of a bulk crystal in our DFT code, 2 runs (3 to 4 atoms): 5 to 13 s each on 16 vCPUs (AMD EPYC).", "r²SCAN+rVV10 relaxation of a slab in our DFT code, 3 runs (12 to 30 atoms): 10 to 229 s each on 16 vCPUs (AMD EPYC, Intel Xeon).", "r²SCAN+rVV10 single point of a slab in our DFT code, 3 runs (12 to 30 atoms): 11 to 47 s each on 16 vCPUs (Intel Xeon)."]}